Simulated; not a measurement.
{"material": "Fm-3m TiN(100) on Cmcm InBr(010)", "family": "metals on semiconductors and insulators", "design": {"substrate": "InBr", "film": "TiN", "fit": 1}, "method": "One abrupt interface between two stoichiometric slabs in vacuum, at 0 K, with the film strained to the substrate. Indices are on the axes of each space group's standard setting. Each crystal was relaxed beforehand in r²SCAN+rVV10 in VASP. The learned potential PET-MAD ranked its faces and endings, and with D3 chose the arrangement, and but for magnetic metals and some other magnets set the film's thinning and inner displacements and each slab's far face, which DFT holds as they are. r²SCAN+rVV10 in our DFT code (PAW, 480 eV, dipole correction) relaxed up to 6 Å on each side of the interface, and the same atoms of each slab alone, for up to three pairs of endings. The values are those of the pair with the highest work of separation less the cost of its two cuts, which is the potential's less what the bare slabs gain in DFT. Band edges are those of the unstrained bulk crystals in HSE06, plus any spin–orbit shift from r²SCAN in VASP, lined up by the atoms' potentials in each slab's middle, and followed to the interface along any field there.", "check_against_measurements": {"summary": "The barriers were compared with published measurements on 249 pairs, whatever face was measured and with a pair's two barriers related by its measured gap, and were 0.45 eV off for electrons and 0.53 for holes (root mean square), with the largest misses on wide gaps. Their differences between two substrates under one metal beat predicting none, though for electrons only narrowly without the gaps of over 5 eV, but those between two metals on one substrate didn't: they were 0.44 eV off against 0.38, though 70% of those measured at 0.2 eV or more had the right sign. The works were compared with those of 62 pairs, mostly from liquid drops on ceramics or glass and then raised by 28% (the median by which the solid metals' calculated surface energies exceed their liquids' measured surface tensions), and were 0.76 J/m² too high on average, most of all on nitrides, SiC and diamond, and their differences were worse than predicting none (1.04 against 0.54 J/m²). The dipole is unchecked. Where two metals' barriers were calculated to differ by 0.65 eV or more, the measured difference was typically a third of that, so a ranking of metals is the calculation's, and may not hold in real contacts. The 25 electron barriers that were calculated at 0.6 eV or less, with 1.5 eV or more for holes, were 0.5 eV too low on average. About a fifth of the library was added after this comparison: most of its magnets, ordered alloys and semimetals, every crystal of over 24 atoms, and those with Pr, Nd or a noble gas. Eleven electron barriers with those metals, seven of them Cr's, were then 0.77 eV off, or 0.43 without Cr on BN, which was 2.2 eV too low. Three more were stopped unfinished.", "properties": {"electron barrier": {"bar": "missed, with an error in a change of substrate of 0.63 eV, against a bar of 0.40 and 1.31 for predicting no change", "least_change_taken_as_resolved": "0.65 eV"}, "hole barrier": {"bar": "missed, with an error in a change of substrate of 0.80 eV, against a bar of 0.40 and 1.71 for predicting no change", "least_change_taken_as_resolved": "0.8 eV"}}, "failed": {"a barrier's change between two metals on one substrate": "an error of 0.44 eV, against a bar of 0.40 and 0.38 for predicting no change", "work of separation": "an error in a change of 1.04 J/m², against a bar of 0.45 and 0.54 for predicting no change"}}, "known_limit": "Against measurements of liquid metals on crystals with a gap, this method's works of separation did worse than predicting no change. They are those of ideal, clean faces, and can be many times the measured ones, above all on diamond, SiC and nitrides. Our DFT code often warns that a k-mesh, which is shifted off Γ, lacks the crystal's symmetry. For 107 bulk crystals with that warning, the HSE06 gaps were within 0.1 eV of VASP's. Its effect on the slabs is untested.", "warnings": ["Nothing tests how far the two crystals would react in time, or whether this interface could be grown. Other faces, endings or oxygen contents can give very different values."], "caution": "Some of these results are doubtful; see the notes after them.", "substrate": {"formula": "InBr", "space_group": "Cmcm", "lattice_lengths_A": [4.499, 12.216, 4.54], "face": "(010)", "cells_in_the_ending": 1, "outer_planes_before_relaxing": "In, Br at 0.6 Å, Br at 3.0 Å", "on_the_relaxed_bare_face": "each element's outermost atom lies at a depth of 0.0 Å for In and 0.6 Å for Br", "hse06_gap_eV": 1.31, "r2scan_rvv10_gap_without_spin_orbit_coupling_eV": 1.1, "spin_orbit_coupling_included": true, "bare_ionisation_energy_eV": 4.49, "bare_electron_affinity_eV": 3.18}, "film": {"formula": "TiN", "space_group": "Fm-3m", "lattice_lengths_A": [4.233, 4.233, 4.233], "face": "(100)", "cells_in_the_ending": 1, "outer_planes_before_relaxing": "TiN, TiN at 2.1 Å", "on_the_relaxed_bare_face": "each element's outermost atom lies at a depth of 0.0 Å for N and 0.2 Å for Ti", "note": "The lattice lengths are the unstrained crystal's, and the bare levels the strained film's.", "bare_work_function_eV": 2.83}, "fit": "9 cells of TiN(100) on 4 of InBr(010), with [01-1] along [100], in 81.7 Å² and 172 atoms; the film is strained by +1.1% and +0.2% in the plane and +0.0% along its normal", "values": {"electron_barrier_eV": -0.03, "hole_barrier_eV": 1.34, "work_of_separation_J_per_m2": 0.5, "shortest_distance_across_A": 3.06, "interface_dipole_eV": -0.32}, "standard_errors": {"electron_barrier_eV": 0.2, "hole_barrier_eV": 0.2, "interface_dipole_eV": 0.2}, "definitions": {"electron_barrier_eV": "The substrate's conduction edge less the Fermi level.", "hole_barrier_eV": "The Fermi level less the substrate's valence edge.", "work_of_separation_J_per_m2": "The energy to part the interface into two relaxed slabs, with the film still strained.", "shortest_distance_across_A": "The shortest distance between an atom of the substrate and one of the film.", "interface_dipole_eV": "How far joining raises the film's levels against the substrate's, from where a common vacuum level puts them.", "standard_errors": "Rough allowances for tied endings, a field in a slab, charge in r²SCAN's bands or a semimetal's gap on the k-mesh. They aren't statistical, and leave out the method's own error."}, "search": ["the learned potential PET-MAD, with D3's dispersion, relaxed 32 placings, and has a work of separation of 0.53 J/m² for this one", "InBr ends, before relaxing and in one cell of its face, in In, Br at 0.6 Å, Br at 3.0 Å", "TiN ends, before relaxing and in one cell of its face, in TiN, TiN at 2.1 Å"], "other_endings": [], "bonding": "shortest distance across 3.06 Å (Ti–Br, the film's atom first); contacts within 1.17 times their covalent radii and 0.7 Å of both atoms' shortest: Ti–Br 1.2 per nm² at 3.06 Å, Ti–In 4.9 per nm² at 3.15–3.17 Å", "structure": {"cell_A": [[8.998, 0.0, 0.0], [0.0, 9.08, 0.0], [0.0, 0.0, 50.4]], "symbols": "In Br Br In In Br Br In In Br Br In In Br Br In In Br Br In In Br Br In In Br Br In In Br Br In In Br Br In In Br Br In In Br Br In In Br Br In In Br Br In In Br Br In In Br Br In In Br Br In Ti N Ti N Ti N Ti N Ti N Ti N Ti N Ti N Ti N Ti N Ti N Ti N Ti N Ti N Ti N Ti N Ti N Ti N Ti N Ti N Ti N Ti N Ti N Ti N Ti N Ti N Ti N Ti N Ti N Ti N Ti N Ti N Ti N Ti N Ti N Ti N Ti N Ti N Ti N Ti N Ti N Ti N Ti N Ti N Ti N Ti N Ti N Ti N Ti N Ti N Ti N Ti N Ti N Ti N", "substrate_atoms": 64, "positions_from_the_learned_potential_A": [[4.5, 3.4, 7.48], [2.25, 1.14, 8.06], [0.0, 3.41, 10.47], [2.25, 1.14, 11.05], [2.25, 3.4, 13.62], [0.0, 1.14, 14.21], [2.25, 3.4, 16.6], [0.0, 1.14, 17.2], [4.5, 3.4, 19.73], [2.25, 1.14, 20.32], [0.0, 3.4, 22.71], [2.25, 1.14, 23.31], [2.22, 3.41, 25.79], [0.06, 1.08, 26.44], [2.11, 3.47, 29.43], [8.9, 1.0, 29.38], [4.5, 7.94, 7.48], [2.25, 5.68, 8.06], [0.0, 7.95, 10.47], [2.25, 5.68, 11.05], [2.25, 7.94, 13.62], [0.0, 5.67, 14.21], [2.25, 7.94, 16.6], [0.0, 5.67, 17.2], [4.5, 7.94, 19.73], [2.25, 5.67, 20.32], [0.0, 7.94, 22.71], [2.25, 5.67, 23.31], [2.28, 7.92, 25.89], [0.0, 5.74, 26.44], [2.32, 7.88, 28.93], [8.88, 5.78, 29.41], [0.0, 3.4, 7.48], [6.75, 1.14, 8.06], [4.5, 3.41, 10.47], [6.75, 1.14, 11.05], [6.75, 3.4, 13.62], [4.5, 1.14, 14.21], [6.75, 3.4, 16.6], [4.5, 1.14, 17.2], [9.0, 3.4, 19.73], [6.75, 1.14, 20.32], [4.5, 3.4, 22.71], [6.75, 1.14, 23.31], [6.78, 3.39, 25.88], [4.44, 1.27, 26.45], [6.86, 3.36, 28.95], [4.57, 1.05, 29.37], [0.0, 7.94, 7.48], [6.75, 5.68, 8.06], [4.5, 7.95, 10.47], [6.75, 5.68, 11.05], [6.75, 7.94, 13.62], [4.5, 5.67, 14.21], [6.75, 7.94, 16.6], [4.5, 5.67, 17.2], [9.0, 7.94, 19.73], [6.75, 5.67, 20.32], [4.5, 7.94, 22.71], [6.75, 5.67, 23.31], [6.76, 7.94, 25.71], [4.49, 5.55, 26.44], [6.63, 8.0, 28.59], [4.59, 5.73, 29.37], [3.64, 4.98, 42.75], [2.14, 6.5, 42.92], [2.14, 6.5, 40.75], [3.64, 4.99, 40.77], [3.64, 4.99, 38.68], [2.14, 6.5, 38.65], [2.14, 6.5, 36.54], [3.64, 4.98, 36.57], [3.63, 4.97, 34.46], [2.14, 6.5, 34.44], [2.14, 6.51, 32.47], [3.64, 4.99, 32.32], [6.64, 4.98, 42.75], [5.14, 6.5, 42.92], [5.14, 6.5, 40.75], [6.64, 4.99, 40.77], [6.64, 4.99, 38.68], [5.14, 6.5, 38.65], [5.14, 6.5, 36.53], [6.64, 4.98, 36.58], [6.63, 4.99, 34.46], [5.14, 6.49, 34.44], [5.14, 6.49, 32.45], [6.64, 4.98, 32.32], [0.64, 4.98, 42.75], [8.14, 6.5, 42.92], [8.14, 6.5, 40.75], [0.64, 4.99, 40.77], [0.64, 4.99, 38.68], [8.14, 6.5, 38.65], [8.14, 6.5, 36.53], [0.64, 4.98, 36.57], [0.65, 4.98, 34.46], [8.14, 6.49, 34.44], [8.14, 6.49, 32.45], [0.64, 4.98, 32.32], [3.64, 1.96, 42.75], [2.14, 3.47, 42.92], [2.14, 3.47, 40.75], [3.64, 1.96, 40.77], [3.64, 1.96, 38.68], [2.14, 3.47, 38.65], [2.14, 3.47, 36.53], [3.64, 1.96, 36.58], [3.63, 1.97, 34.46], [2.14, 3.47, 34.43], [2.14, 3.47, 32.39], [3.64, 1.96, 32.32], [6.64, 1.96, 42.75], [5.14, 3.47, 42.92], [5.14, 3.47, 40.75], [6.64, 1.96, 40.77], [6.64, 1.96, 38.68], [5.14, 3.47, 38.65], [5.14, 3.47, 36.53], [6.64, 1.96, 36.58], [6.64, 1.95, 34.46], [5.14, 3.47, 34.44], [5.15, 3.47, 32.47], [6.64, 1.96, 32.32], [0.64, 1.96, 42.75], [8.14, 3.47, 42.92], [8.14, 3.47, 40.75], [0.64, 1.96, 40.77], [0.64, 1.96, 38.68], [8.14, 3.47, 38.65], [8.14, 3.47, 36.54], [0.64, 1.96, 36.57], [0.65, 1.97, 34.46], [8.13, 3.47, 34.44], [8.13, 3.47, 32.47], [0.64, 1.96, 32.32], [3.64, 8.01, 42.75], [2.14, 0.45, 42.92], [2.14, 0.44, 40.75], [3.64, 8.01, 40.77], [3.64, 8.01, 38.68], [2.14, 0.45, 38.65], [2.14, 0.44, 36.53], [3.64, 8.01, 36.58], [3.65, 8.01, 34.46], [2.14, 0.44, 34.44], [2.14, 0.43, 32.47], [3.64, 8.01, 32.31], [6.64, 8.01, 42.75], [5.14, 0.45, 42.92], [5.14, 0.44, 40.75], [6.64, 8.01, 40.77], [6.64, 8.01, 38.68], [5.14, 0.45, 38.65], [5.14, 0.44, 36.53], [6.64, 8.01, 36.57], [6.64, 8.01, 34.45], [5.14, 0.45, 34.44], [5.14, 0.45, 32.45], [6.64, 8.01, 32.29], [0.64, 8.01, 42.75], [8.14, 0.45, 42.92], [8.14, 0.44, 40.75], [0.64, 8.01, 40.77], [0.64, 8.01, 38.68], [8.14, 0.45, 38.65], [8.14, 0.44, 36.53], [0.64, 8.01, 36.58], [0.63, 8.01, 34.46], [8.14, 0.45, 34.44], [8.14, 0.44, 32.45], [0.64, 8.01, 32.32]], "relaxed_positions_A": [[4.5, 3.4, 7.48], [2.25, 1.14, 8.06], [0.0, 3.41, 10.47], [2.25, 1.14, 11.05], [2.25, 3.4, 13.62], [0.0, 1.14, 14.21], [2.25, 3.4, 16.6], [0.0, 1.14, 17.2], [4.5, 3.4, 19.73], [2.25, 1.14, 20.32], [0.0, 3.4, 22.71], [2.25, 1.14, 23.31], [2.21, 3.42, 25.89], [0.03, 1.09, 26.45], [2.13, 3.45, 29.32], [8.91, 1.05, 29.42], [4.5, 7.94, 7.48], [2.25, 5.68, 8.06], [0.0, 7.95, 10.47], [2.25, 5.68, 11.05], [2.25, 7.94, 13.62], [0.0, 5.67, 14.21], [2.25, 7.94, 16.6], [0.0, 5.67, 17.2], [4.5, 7.94, 19.73], [2.25, 5.67, 20.32], [0.0, 7.94, 22.71], [2.25, 5.67, 23.31], [2.27, 7.94, 25.88], [0.0, 5.73, 26.44], [2.29, 7.93, 28.88], [8.91, 5.77, 29.44], [0.0, 3.4, 7.48], [6.75, 1.14, 8.06], [4.5, 3.41, 10.47], [6.75, 1.14, 11.05], [6.75, 3.4, 13.62], [4.5, 1.14, 14.21], [6.75, 3.4, 16.6], [4.5, 1.14, 17.2], [9.0, 3.4, 19.73], [6.75, 1.14, 20.32], [4.5, 3.4, 22.71], [6.75, 1.14, 23.31], [6.77, 3.41, 25.87], [4.45, 1.24, 26.46], [6.83, 3.4, 28.91], [4.55, 1.09, 29.4], [0.0, 7.94, 7.48], [6.75, 5.68, 8.06], [4.5, 7.95, 10.47], [6.75, 5.68, 11.05], [6.75, 7.94, 13.62], [4.5, 5.67, 14.21], [6.75, 7.94, 16.6], [4.5, 5.67, 17.2], [9.0, 7.94, 19.73], [6.75, 5.67, 20.32], [4.5, 7.94, 22.71], [6.75, 5.67, 23.31], [6.75, 7.94, 25.73], [4.48, 5.58, 26.45], [6.64, 7.98, 28.6], [4.56, 5.72, 29.41], [3.65, 4.98, 42.7], [2.15, 6.49, 42.88], [2.15, 6.49, 40.71], [3.65, 4.98, 40.73], [3.64, 4.98, 38.63], [2.15, 6.49, 38.6], [2.15, 6.49, 36.51], [3.64, 4.98, 36.55], [3.64, 4.97, 34.46], [2.15, 6.5, 34.4], [2.15, 6.51, 32.44], [3.64, 4.98, 32.31], [6.65, 4.98, 42.7], [5.15, 6.49, 42.88], [5.14, 6.49, 40.71], [6.65, 4.98, 40.73], [6.64, 4.98, 38.63], [5.15, 6.49, 38.6], [5.15, 6.5, 36.51], [6.64, 4.98, 36.55], [6.65, 4.99, 34.47], [5.14, 6.49, 34.4], [5.15, 6.49, 32.43], [6.64, 4.98, 32.3], [0.65, 4.98, 42.7], [8.15, 6.49, 42.88], [8.14, 6.49, 40.71], [0.65, 4.98, 40.73], [0.64, 4.98, 38.63], [8.15, 6.49, 38.6], [8.14, 6.5, 36.51], [0.65, 4.98, 36.55], [0.65, 4.97, 34.46], [8.15, 6.49, 34.4], [8.14, 6.5, 32.42], [0.65, 4.98, 32.31], [3.65, 1.95, 42.7], [2.15, 3.47, 42.88], [2.15, 3.47, 40.71], [3.65, 1.95, 40.73], [3.64, 1.96, 38.63], [2.15, 3.47, 38.6], [2.15, 3.47, 36.51], [3.64, 1.96, 36.55], [3.64, 1.96, 34.46], [2.14, 3.47, 34.39], [2.15, 3.47, 32.38], [3.64, 1.96, 32.31], [6.65, 1.95, 42.7], [5.15, 3.47, 42.88], [5.14, 3.47, 40.71], [6.65, 1.95, 40.73], [6.64, 1.96, 38.63], [5.15, 3.47, 38.6], [5.14, 3.47, 36.51], [6.64, 1.96, 36.55], [6.65, 1.94, 34.47], [5.15, 3.47, 34.4], [5.15, 3.46, 32.44], [6.64, 1.96, 32.3], [0.65, 1.95, 42.7], [8.15, 3.47, 42.88], [8.14, 3.47, 40.71], [0.65, 1.95, 40.73], [0.64, 1.96, 38.63], [8.15, 3.47, 38.6], [8.14, 3.47, 36.51], [0.65, 1.96, 36.55], [0.65, 1.96, 34.46], [8.14, 3.47, 34.4], [8.12, 3.46, 32.44], [0.65, 1.96, 32.31], [3.65, 8.01, 42.7], [2.15, 0.44, 42.88], [2.15, 0.44, 40.71], [3.65, 8.01, 40.73], [3.64, 8.01, 38.63], [2.15, 0.44, 38.6], [2.15, 0.44, 36.51], [3.64, 8.01, 36.55], [3.66, 8.01, 34.47], [2.15, 0.44, 34.4], [2.15, 0.43, 32.44], [3.64, 8.01, 32.3], [6.65, 8.01, 42.7], [5.15, 0.44, 42.88], [5.14, 0.44, 40.71], [6.65, 8.01, 40.73], [6.64, 8.01, 38.63], [5.15, 0.44, 38.6], [5.15, 0.44, 36.51], [6.64, 8.01, 36.55], [6.65, 8.01, 34.47], [5.14, 0.44, 34.4], [5.14, 0.44, 32.43], [6.65, 8.01, 32.3], [0.65, 8.01, 42.7], [8.15, 0.44, 42.88], [8.14, 0.44, 40.71], [0.65, 8.01, 40.73], [0.64, 8.01, 38.63], [8.15, 0.44, 38.6], [8.14, 0.44, 36.51], [0.65, 8.01, 36.55], [0.63, 8.01, 34.47], [8.14, 0.44, 34.4], [8.14, 0.44, 32.43], [0.65, 8.01, 32.3]], "largest_force_eV_per_A": 0.029}, "notes_on_the_results": {"warnings": ["The Fermi level has reached r²SCAN's own conduction band, whose carriers hold it back, so the barriers are less sure. The edges are read just behind the relaxed atoms.", "A negative barrier's size isn't reliable, since the edges were corrected after the charge had settled, and the k-mesh misses the band's extremum. It means that there is little or no barrier, and that the other is about the gap."]}, "run_times": ["structure search with the learned potential PET-MAD and D3 (172 atoms): 177 s on 16 vCPUs (AMD EPYC).", "r²SCAN+rVV10 potentials and edges of a bulk crystal in our DFT code (4 atoms): 7 s on 16 vCPUs (AMD EPYC).", "HSE06 band edges of a bulk crystal in our DFT code (4 atoms): 8 s on 16 vCPUs (AMD EPYC).", "r²SCAN+rVV10 relaxation of a slab in our DFT code, 3 runs (64 to 172 atoms): 26 to 408 s each on 16 vCPUs (AMD EPYC, Intel Xeon).", "r²SCAN+rVV10 single point of a slab in our DFT code (172 atoms): 249 s on 60 vCPUs (Intel Xeon).", "r²SCAN+rVV10 single point of a slab in our DFT code, 2 runs (64 to 108 atoms): 34 to 94 s each on 16 vCPUs (AMD EPYC)."]}